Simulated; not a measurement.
{"property": "segregation of a dopant, solute or vacancy to a planar fault", "host": "Ru", "host_structure": "hcp", "fault": "top of the slip by 1/3[1 -1 0 0] on (0 0 0 1)", "guest": "Sn on a site of Ru", "series": ["Guests on sites of Ru at the top of the slip by 1/3[1 -1 0 0] on (0 0 0 1) in hcp Ru"], "definition": "A segregation energy is that of the cell with the guest at a site, less that with it at the reference, 9.7 Å from the fault's middle. A negative one means that the fault binds the guest. The crystal has slipped by 0.56 of the vector, where its energy is highest, so a negative one lowers the barrier to slip.", "method": "r²SCAN, with plane waves and PAW, in a fixed periodic cell of 120 sites, in which the faults lie 21 Å apart and the guest 9.4 Å from its images. The learned potential PET-MAD, which knows no charge, relaxed 15 starts, with the guest or its neighbours pushed off each site. r²SCAN relaxed every atom, from each ideal site, keeping each start's symmetry, with each atomic plane's centre held sideways. The plane waves faded out smoothly about a cutoff of 450 eV, with Gaussian smearing of 0.2 eV, and energies are taken to zero width. It was relaxed on 4×4×1 k-points, and its energy is on 7×7×2. The DFT code's search for lower electronic states ran on each final structure, on the coarser mesh, and included magnetic ones. PBEsol and RPBE repeated the main sites as single points on r²SCAN's structures, at 360 and 360 eV. The structures were scaled by 0.996 for PBEsol and 1.011 for RPBE, which brings the pure host to that functional's own volume. There is no spin–orbit coupling, and no vibration or temperature. Neighbours are listed out to 3.22 Å, or to 1.22 times the nearest one's distance if that is more.", "known_errors": "These segregation energies haven't been checked against measurements. Wider or longer cells, or denser k-meshes, moved the energies of ten substitutional solutes in nonmagnetic elemental metals by 0.005 eV (5%) on average, and at most by 0.02. Larger cells weren't tried in compounds. A search with three times the starts and no symmetry changed one of 13 cases drawn at random, none of them an interstitial, by over 0.01 eV. That was Ni in TiN, by 0.06, which can leave its site in several directions. A metal's expansion is an estimate, corrected by the finer mesh's stress and a guessed stiffness, and can differ by 0.05 Å from its relaxed structure's.", "doubts": ["Some of these results are doubtful; see the notes after them."], "segregation_energy_on_the_site_nearest_the_fault's_middle_eV": {"r2SCAN": -0.815, "PBEsol": -0.812, "RPBE": -0.764}, "agreement": "The methods agree on the sign. They span 0.051, or 6% of their mean size.", "sites": [{"height_ang": -1.15, "segregation_energy_eV": {"r2SCAN": -0.815, "PBEsol": -0.812, "RPBE": -0.764}, "r2SCAN": {"without_the_guest": {"neighbours_ang": "3 Ru at 2.618, 2 Ru at 2.673, 6 Ru at 2.704, 1 Ru at 3.219", "bader_charge_e": -0.02}, "neighbours_ang": "2 Ru at 2.690, 2 Ru at 2.739, 1 Ru at 2.754, 2 Ru at 2.785, 2 Ru at 2.796, 2 Ru at 2.801, 1 Ru at 3.203, 1 Ru at 3.271", "move_off_the_site_ang": 0.08, "bader_charge_e": 0.56, "segregation_on_the_coarser_mesh_eV": -0.765}}, {"height_ang": -3.25, "segregation_energy_eV": {"r2SCAN": 0.042, "PBEsol": 0.056, "RPBE": 0.039}, "r2SCAN": {"without_the_guest": {"neighbours_ang": "3 Ru at 2.618, 3 Ru at 2.633, 6 Ru at 2.704", "bader_charge_e": 0.02}, "neighbours_ang": "2 Ru at 2.715, 2 Ru at 2.738, 3 Ru at 2.752, 2 Ru at 2.759, 1 Ru at 2.771, 2 Ru at 2.776", "move_off_the_site_ang": 0.09, "bader_charge_e": 0.63, "segregation_on_the_coarser_mesh_eV": 0.046}}, {"height_ang": -5.37, "segregation_energy_eV": {"r2SCAN": 0.061}, "r2SCAN": {"without_the_guest": {"neighbours_ang": "3 Ru at 2.633, 3 Ru at 2.654, 6 Ru at 2.704", "bader_charge_e": 0.0}, "neighbours_ang": "4 Ru at 2.717, 2 Ru at 2.726, 4 Ru at 2.759, 2 Ru at 2.764", "move_off_the_site_ang": 0.03, "bader_charge_e": 0.62, "segregation_on_the_coarser_mesh_eV": 0.089}}, {"height_ang": -7.52, "segregation_energy_eV": {"r2SCAN": -0.098}, "r2SCAN": {"without_the_guest": {"neighbours_ang": "3 Ru at 2.643, 3 Ru at 2.654, 6 Ru at 2.704", "bader_charge_e": -0.01}, "neighbours_ang": "5 Ru at 2.725, 1 Ru at 2.730, 6 Ru at 2.764", "move_off_the_site_ang": 0.0, "bader_charge_e": 0.62, "segregation_on_the_coarser_mesh_eV": -0.08}}, {"height_ang": 9.65, "role": "the reference", "stands_at_eV": 0.0, "r2SCAN": {"without_the_guest": {"neighbours_ang": "3 Ru at 2.636, 3 Ru at 2.643, 6 Ru at 2.704", "bader_charge_e": 0.0}, "neighbours_ang": "5 Ru at 2.721, 1 Ru at 2.724, 6 Ru at 2.758", "move_off_the_site_ang": 0.01, "bader_charge_e": 0.63}}], "change_in_the_fault's_energy_for_each_percent_of_those_sites_mJ_per_m2": {"about": "It's an estimate for dilute guests spread at random, with no segregation. One part sums the energies on the 6 atomic planes of Ru nearest the fault, and is uncertain by about 14.9, from the reference alone. The other is from the fault's own stress, as each per cent changes the lattice by +0.142%, taken as alike along all axes.", "r2SCAN": -34.7, "its_parts": {"from_the_sites": -36.0, "from_the_lattice": 1.3}}, "relaxation_volume_at_the_reference_from_the_cell's_pressure_r2SCAN_ang3": 5.8, "clean_fault_r2SCAN": {"energy_mJ_per_m2": 1026, "expansion_along_the_normal_ang": 0.11, "volume_for_each_site_ang3": 13.57}, "perfect_crystal_r2SCAN": {"space_group": "P6_3/mmc (194)", "unstrained_cell_to_which_the_indices_refer": {"a_ang": 2.704, "b_ang": 2.704, "c_ang": 4.263, "alpha": 90.0, "beta": 90.0, "gamma": 120.0}, "bulk_modulus_at_fixed_shape_and_sites_GPa": 338}, "structures_r2SCAN": {"about": "The atoms are those nearest the guest, in Å from it, with z along the fault's normal.", "cell_ang": [[8.113, -4.684, 0.0], [0.0, 9.368, 0.0], [0.0, 0.874, 21.427]], "at_a_height_of_-1.15_ang": ["Sn 0.000 0.000 0.000", "Ru -1.407 0.083 2.291", "Ru 1.407 0.083 2.291", "Ru -1.368 -0.808 -2.231", "Ru 1.368 -0.808 -2.231", "Ru 0.000 1.585 -2.251", "Ru 1.402 2.406 -0.046", "Ru -1.402 2.406 -0.046", "Ru -1.381 -2.431 -0.044", "Ru 1.381 -2.431 -0.044", "Ru 2.800 -0.022 -0.081", "Ru -2.800 -0.022 -0.081", "Ru 0.000 -2.273 2.257", "Ru 0.000 2.401 2.221", "Ru 2.689 1.543 -2.174", "Ru -2.689 1.543 -2.174", "Ru 0.000 -3.129 -2.190", "Ru -2.709 -2.258 2.243", "Ru 2.709 -2.258 2.243", "Ru 2.718 2.416 2.239", "Ru -2.718 2.416 2.239", "Ru 0.000 -0.011 -4.305", "Ru 0.000 0.863 4.337", "Ru 4.047 0.086 2.237", "Ru -4.047 0.086 2.237", "Ru 0.000 4.668 -0.117", "Ru -1.355 3.889 -2.202", "Ru 4.056 2.321 -0.083", "Ru -4.056 2.321 -0.083", "Ru 4.054 -0.799 -2.201"], "at_the_reference": ["Sn 0.000 0.000 0.000", "Ru 0.000 -1.600 -2.199", "Ru 1.385 0.798 -2.201", "Ru -1.385 0.798 -2.201", "Ru 1.380 0.795 2.209", "Ru -1.380 0.795 2.209", "Ru 0.000 -1.593 2.209", "Ru 1.369 2.392 0.009", "Ru -1.369 2.392 0.009", "Ru 2.758 -0.011 0.011", "Ru -2.758 -0.011 0.011", "Ru -1.387 -2.384 0.012", "Ru 1.387 -2.384 0.012", "Ru -2.704 -1.562 -2.126", "Ru 2.704 -1.562 -2.126", "Ru 0.000 3.124 -2.127", "Ru 0.000 3.122 2.139", "Ru -2.703 -1.561 2.140", "Ru 2.703 -1.561 2.140", "Ru 0.000 -0.003 -4.264", "Ru 0.000 -0.001 4.266", "Ru -2.707 3.122 -2.132", "Ru -1.352 -3.907 -2.134", "Ru 1.352 -3.907 -2.134", "Ru 2.707 3.124 2.146", "Ru -2.707 3.124 2.146", "Ru 1.352 -3.909 2.148", "Ru 0.000 -4.680 0.013", "Ru 4.054 2.339 0.012", "Ru -4.054 2.339 0.012"]}, "notes_on_the_results": {"doubts": ["The two farthest sites differ by 0.098 eV, or 12% of the largest energy near the fault, so the reference is that uncertain."]}, "run_times": ["r²SCAN relaxation of the perfect crystal, in the DFT code (2 atoms): 19 s on 8 vCPUs (AMD EPYC).", "r²SCAN single points of the perfect crystal, in the DFT code (10 atoms): 38 s on 8 vCPUs (AMD EPYC).", "r²SCAN relaxations and single points along a slip, in the DFT code, 2 runs (10 atoms): 110 to 1,107 s each on 16 vCPUs (AMD EPYC).", "a search of a guest's sites and forms on the learned potential PET-MAD (120 atoms): 63 s on 16 vCPUs (AMD EPYC).", "r²SCAN runs of the wide cell without a guest, in the DFT code, 2 runs (120 atoms): 165 to 1,197 s each on 16 vCPUs (AMD EPYC).", "r²SCAN relaxation and single point of a guest at one site, in the DFT code, 5 runs (120 atoms): 2,255 to 3,022 s each on 16 vCPUs (AMD EPYC).", "PBEsol search for the perfect crystal's volume, in the DFT code (2 atoms): 7 s on 8 vCPUs (AMD EPYC).", "PBEsol single points on r²SCAN's structures, in the DFT code, 3 runs (120 atoms): 773 to 984 s each on 16 vCPUs (AMD EPYC).", "RPBE search for the perfect crystal's volume, in the DFT code (2 atoms): 9 s on 8 vCPUs (AMD EPYC).", "RPBE single points on r²SCAN's structures, in the DFT code, 3 runs (120 atoms): 527 to 948 s each on 16 vCPUs (AMD EPYC, Intel Xeon)."]}